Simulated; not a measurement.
{"material": "Fm-3m Rh₂P(110) on Pnma LaCrO₃(100)", "family": "metals on semiconductors and insulators", "design": {"substrate": "LaCrO3", "film": "Rh2P", "fit": 1}, "method": "One abrupt interface between two stoichiometric slabs in vacuum, at 0 K, with the film strained to the substrate. Indices are on the axes of each space group's standard setting. Each crystal was relaxed beforehand in r²SCAN+rVV10 in VASP. The learned potential PET-MAD ranked its faces and endings, and with D3 chose the arrangement, and but for magnetic metals and some other magnets set the film's thinning and inner displacements and each slab's far face, which DFT holds as they are. r²SCAN+rVV10 in our DFT code (PAW, 480 eV, dipole correction) relaxed up to 6 Å on each side of the interface, and the same atoms of each slab alone, for up to three pairs of endings. The values are those of the pair with the highest work of separation less the cost of its two cuts, which is the potential's less what the bare slabs gain in DFT. Band edges are those of the unstrained bulk crystals in HSE06, plus any spin–orbit shift from r²SCAN in VASP, lined up by the atoms' potentials in each slab's middle, and followed to the interface along any field there.", "check_against_measurements": {"summary": "The barriers were compared with published measurements on 249 pairs, whatever face was measured and with a pair's two barriers related by its measured gap, and were 0.45 eV off for electrons and 0.53 for holes (root mean square), with the largest misses on wide gaps. Their differences between two substrates under one metal beat predicting none, though for electrons only narrowly without the gaps of over 5 eV, but those between two metals on one substrate didn't: they were 0.44 eV off against 0.38, though 70% of those measured at 0.2 eV or more had the right sign. The works were compared with those of 62 pairs, mostly from liquid drops on ceramics or glass and then raised by 28% (the median by which the solid metals' calculated surface energies exceed their liquids' measured surface tensions), and were 0.76 J/m² too high on average, most of all on nitrides, SiC and diamond, and their differences were worse than predicting none (1.04 against 0.54 J/m²). The dipole is unchecked. Where two metals' barriers were calculated to differ by 0.65 eV or more, the measured difference was typically a third of that, so a ranking of metals is the calculation's, and may not hold in real contacts. The 25 electron barriers that were calculated at 0.6 eV or less, with 1.5 eV or more for holes, were 0.5 eV too low on average. About a fifth of the library was added after this comparison: most of its magnets, ordered alloys and semimetals, every crystal of over 24 atoms, and those with Pr, Nd or a noble gas. Eleven electron barriers with those metals, seven of them Cr's, were then 0.77 eV off, or 0.43 without Cr on BN, which was 2.2 eV too low. Three more were stopped unfinished.", "properties": {"electron barrier": {"bar": "missed, with an error in a change of substrate of 0.63 eV, against a bar of 0.40 and 1.31 for predicting no change", "least_change_taken_as_resolved": "0.65 eV"}, "hole barrier": {"bar": "missed, with an error in a change of substrate of 0.80 eV, against a bar of 0.40 and 1.71 for predicting no change", "least_change_taken_as_resolved": "0.8 eV"}}, "failed": {"a barrier's change between two metals on one substrate": "an error of 0.44 eV, against a bar of 0.40 and 0.38 for predicting no change", "work of separation": "an error in a change of 1.04 J/m², against a bar of 0.45 and 0.54 for predicting no change"}}, "known_limit": "An outer plane is only partly filled on LaCrO₃(100) (which keeps O₂ of a plane of O₄). Such a face's bare levels may be far from a real surface's, and so may the line-up where the crystals hardly bond. Against measurements of liquid metals on crystals with a gap, this method's works of separation did worse than predicting no change. They are those of ideal, clean faces, and can be many times the measured ones, above all on diamond, SiC and nitrides.", "warnings": ["HSE06 can miss a magnet's gap by over 1 eV. It makes those of iron(III)'s and chromium(III)'s oxides too wide, and those of manganese(II)'s compounds too narrow.", "Nothing tests whether the two crystals would react, or whether this interface could be grown. Other faces, endings or oxygen contents can give very different values."], "substrate": {"formula": "LaCrO3", "space_group": "Pnma", "lattice_lengths_A": [5.47, 7.74, 5.513], "face": "(100)", "cells_in_the_ending": 1, "outer_planes_before_relaxing": "O₂, La₂Cr₂O₂ at 1.2 Å, O₄ at 2.6 Å", "hse06_gap_eV": 4.41, "r2scan_rvv10_gap_without_spin_orbit_coupling_eV": 2.45, "spin_orbit_coupling_included": false, "bare_ionisation_energy_eV": 6.35, "bare_electron_affinity_eV": 1.94}, "film": {"formula": "Rh2P", "space_group": "Fm-3m", "lattice_lengths_A": [5.498, 5.498, 5.498], "face": "(110)", "cells_in_the_ending": 1, "outer_planes_before_relaxing": "Rh₂P, Rh₂P at 1.9 Å", "note": "The lattice lengths are the unstrained crystal's, and the bare levels the strained film's.", "bare_work_function_eV": 4.88}, "fit": "2 cells of Rh₂P(110) on 1 of LaCrO₃(100), with [001] along [001], in 42.7 Å² and 106 atoms; the film is strained by +0.3% and −0.4% in the plane and +0.3% along its normal", "values": {"electron_barrier_eV": 2.48, "hole_barrier_eV": 1.92, "work_of_separation_J_per_m2": 1.52, "shortest_distance_across_A": 2.02, "interface_dipole_eV": 0.45}, "standard_errors": {}, "definitions": {"electron_barrier_eV": "The substrate's conduction edge less the Fermi level.", "hole_barrier_eV": "The Fermi level less the substrate's valence edge.", "work_of_separation_J_per_m2": "The energy to part the interface into two relaxed slabs, with the film still strained.", "shortest_distance_across_A": "The shortest distance between an atom of the substrate and one of the film.", "interface_dipole_eV": "How far joining raises the film's levels against the substrate's, from where a common vacuum level puts them."}, "search": ["the learned potential PET-MAD, with D3's dispersion, relaxed 32 placings of 2 pairs of endings, and has a work of separation of 1.55 J/m² for this one", "LaCrO₃ ends, before relaxing and in one cell of its face, in O₂, La₂Cr₂O₂ at 1.2 Å, O₄ at 2.6 Å", "Rh₂P ends, before relaxing and in one cell of its face, in Rh₂P, Rh₂P at 1.9 Å", "the potential has no spin, and was given Ga in place of Cr"], "other_endings": ["in the same DFT with LaCrO₃ ending in O₂, La₂Cr₂O₂ at 1.5 Å, O₄ at 2.9 Å, which ranks 0.06 J/m² behind: electron barrier 2.47 eV, hole barrier 1.94 eV, dipole +0.35 eV and work of separation 1.48 J/m² (its joined cell's furthest atom, of O, moved 0.84 Å)"], "bonding": "shortest distance across 2.02 Å (Rh–O, the film's atom first); contacts within 1.17 times their covalent radii and 0.7 Å of both atoms' shortest: Rh–O 4.7 per nm² at 2.02 Å, Rh–Cr 4.7 per nm² at 2.99 Å, P–La 4.7 per nm² at 3.17–3.31 Å", "magnetism": ["bulk LaCrO₃ is antiferromagnetic, with 2.7 µB on Cr, which came lowest from 4 collinear starts in VASP's r²SCAN before it was relaxed, by 28 meV for each magnetic atom; longer and non-collinear orders weren't tried, and the real crystal's may differ", "in our DFT code's spheres, which differ from VASP's, its magnetic atoms nearest the interface have 2.3 µB on Cr, against 2.2 µB on Cr at the bare face; inside the slab they have 2.3 µB on Cr", "LaCrO₃'s cells are counted as magnetic ones, and its slab's moments needn't cancel", "LaCrO₃'s edges leave out spin–orbit coupling", "with spins started as in the bulk, the joined cell has 0.0 µB, and its parts 0.0"], "moments_of_the_structures_atoms_bohr_magnetons": [-0.04, 0.04, -0.0, 0.0, 2.24, -2.24, 0.0, -0.0, -0.01, 0.0, -0.0, -0.0, -0.0, 0.0, -2.3, 2.3, -0.0, 0.0, 0.0, -0.0, -0.01, 0.01, -0.0, -0.0, 2.32, -2.32, 0.0, -0.0, -0.0, 0.0, 0.0, -0.0, 0.0, 0.0, -2.32, 2.32, -0.0, -0.0, 0.0, -0.0, -0.0, 0.0, 0.0, 0.0, 2.31, -2.31, -0.0, 0.0, -0.0, 0.0, 0.0, -0.0, 0.0, -0.0, -2.3, 2.3, 0.0, 0.0, 0.01, -0.01, 0.0, -0.0, -0.0, -0.0, 2.27, -2.27, 0.0, -0.0, 0.0, -0.0, -0.0, -0.0, -0.0, 0.0, 0.0, -0.0, 0.0, -0.0, -0.0, 0.0, 0.0, 0.0, 0.0, -0.0, -0.0, 0.03, 0.03, 0.0, 0.0, 0.0, 0.0, -0.0, -0.0, 0.0, 0.0, -0.0, 0.0, -0.0, -0.0, -0.0, -0.0, 0.0, 0.0, -0.03, -0.03, -0.0], "structure": {"cell_A": [[5.513, 0.0, 0.0], [0.0, 7.74, 0.0], [0.0, 0.0, 43.2]], "symbols": "O O La O Cr Cr O La O O O O La O Cr Cr O La O O O O La O Cr Cr O La O O O O La O Cr Cr O La O O O O La O Cr Cr O La O O O O La O Cr Cr O La O O O O La O Cr Cr O La O O Rh Rh P Rh Rh P Rh Rh P Rh Rh P Rh Rh P Rh Rh P Rh Rh P Rh Rh P Rh Rh P Rh Rh P Rh Rh P Rh Rh P", "substrate_atoms": 70, "positions_from_the_learned_potential_A": [[3.78, 0.08, 6.6], [3.78, 3.79, 6.59], [2.92, 5.81, 7.45], [0.41, 1.94, 7.43], [5.37, 3.8, 7.63], [5.37, 0.08, 7.63], [5.37, 5.8, 7.61], [2.81, 1.94, 7.66], [1.53, 7.53, 8.71], [1.53, 4.08, 8.71], [4.35, 0.26, 9.23], [4.34, 3.6, 9.22], [0.09, 5.8, 10.16], [2.4, 1.93, 10.31], [2.76, 3.86, 10.32], [2.76, 0.01, 10.32], [3.11, 5.8, 10.29], [0.0, 1.93, 10.51], [1.26, 7.45, 11.57], [1.26, 4.16, 11.57], [4.0, 0.29, 11.86], [4.0, 3.58, 11.86], [2.73, 5.8, 12.98], [0.38, 1.94, 13.05], [0.0, 3.87, 13.09], [0.0, 0.0, 13.09], [5.13, 5.8, 13.13], [2.78, 1.94, 13.2], [1.51, 7.45, 14.33], [1.51, 4.16, 14.33], [4.27, 0.29, 14.59], [4.27, 3.58, 14.59], [0.03, 5.8, 15.72], [2.37, 1.94, 15.78], [2.76, 3.87, 15.83], [2.76, 0.0, 15.83], [3.14, 5.8, 15.87], [5.49, 1.94, 15.94], [1.25, 7.45, 17.06], [1.25, 4.16, 17.06], [4.0, 0.29, 17.33], [4.0, 3.58, 17.33], [2.73, 5.8, 18.45], [0.38, 1.94, 18.52], [0.0, 3.87, 18.56], [0.0, 0.0, 18.56], [5.13, 5.8, 18.6], [2.78, 1.94, 18.67], [1.53, 7.48, 19.77], [1.53, 4.13, 19.77], [4.27, 0.27, 20.08], [4.27, 3.6, 20.08], [0.02, 5.8, 21.21], [2.44, 1.94, 21.31], [2.75, 3.88, 21.29], [2.75, 7.74, 21.29], [3.09, 5.81, 21.34], [5.47, 1.93, 21.45], [1.19, 7.54, 22.45], [1.19, 4.07, 22.45], [3.98, 0.21, 22.89], [3.98, 3.66, 22.89], [2.78, 5.81, 23.89], [0.2, 1.94, 23.96], [0.07, 3.91, 24.08], [0.07, 7.71, 24.08], [5.21, 5.81, 23.98], [2.69, 1.93, 24.06], [1.77, 7.63, 24.96], [1.78, 3.98, 24.96], [2.2, 1.94, 36.61], [4.96, 5.81, 36.61], [0.82, 0.01, 36.57], [4.95, 0.0, 34.69], [2.2, 0.01, 34.69], [3.58, 5.81, 34.73], [2.21, 5.81, 32.77], [4.95, 1.94, 32.77], [0.82, 0.01, 32.76], [4.95, 0.01, 30.83], [2.19, 0.01, 30.84], [3.58, 5.81, 30.85], [2.19, 5.81, 28.93], [4.97, 5.81, 28.91], [0.8, 0.01, 28.85], [4.84, 0.01, 26.92], [2.11, 0.01, 26.94], [3.56, 5.81, 27.08], [2.2, 5.81, 36.61], [4.96, 1.94, 36.61], [0.82, 3.88, 36.57], [4.95, 3.87, 34.69], [2.2, 3.88, 34.69], [3.58, 1.94, 34.73], [2.21, 1.94, 32.77], [4.95, 5.81, 32.77], [0.82, 3.88, 32.76], [4.95, 3.88, 30.83], [2.19, 3.88, 30.84], [3.58, 1.94, 30.85], [2.2, 1.94, 28.93], [4.97, 1.94, 28.91], [0.8, 3.87, 28.85], [4.84, 3.87, 26.92], [2.11, 3.87, 26.94], [3.55, 1.94, 27.07]], "relaxed_positions_A": [[3.78, 0.08, 6.6], [3.78, 3.79, 6.59], [2.92, 5.81, 7.45], [0.41, 1.94, 7.43], [5.37, 3.8, 7.63], [5.37, 0.08, 7.63], [5.37, 5.8, 7.61], [2.81, 1.94, 7.66], [1.53, 7.53, 8.71], [1.53, 4.08, 8.71], [4.35, 0.26, 9.23], [4.34, 3.6, 9.22], [0.09, 5.8, 10.16], [2.4, 1.93, 10.31], [2.76, 3.86, 10.32], [2.76, 0.01, 10.32], [3.11, 5.8, 10.29], [0.0, 1.93, 10.51], [1.26, 7.45, 11.57], [1.26, 4.16, 11.57], [4.0, 0.29, 11.86], [4.0, 3.58, 11.86], [2.73, 5.8, 12.98], [0.38, 1.94, 13.05], [0.0, 3.87, 13.09], [0.0, 0.0, 13.09], [5.13, 5.8, 13.13], [2.78, 1.94, 13.2], [1.51, 7.45, 14.33], [1.51, 4.16, 14.33], [4.27, 0.29, 14.59], [4.27, 3.58, 14.59], [0.03, 5.8, 15.72], [2.37, 1.94, 15.78], [2.76, 3.87, 15.83], [2.76, 0.0, 15.83], [3.14, 5.8, 15.87], [5.49, 1.94, 15.94], [1.25, 7.45, 17.06], [1.25, 4.16, 17.06], [4.0, 0.29, 17.33], [4.0, 3.58, 17.33], [2.73, 5.8, 18.45], [0.38, 1.94, 18.52], [0.0, 3.87, 18.56], [0.0, 0.0, 18.56], [5.13, 5.8, 18.6], [2.78, 1.94, 18.67], [1.53, 7.49, 19.77], [1.53, 4.12, 19.77], [4.27, 0.26, 20.08], [4.27, 3.61, 20.08], [-0.01, 5.81, 21.18], [2.42, 1.94, 21.29], [2.74, 3.87, 21.29], [2.74, 7.74, 21.29], [3.07, 5.81, 21.33], [5.47, 1.94, 21.42], [1.15, 7.54, 22.42], [1.15, 4.07, 22.42], [3.95, 0.21, 22.87], [3.95, 3.66, 22.87], [2.79, 5.81, 23.87], [0.23, 1.94, 23.92], [0.07, 3.9, 24.02], [0.07, 7.71, 24.02], [5.24, 5.81, 23.94], [2.67, 1.94, 24.04], [1.73, 7.63, 24.94], [1.73, 3.98, 24.94], [2.22, 1.94, 36.64], [4.98, 5.81, 36.64], [0.84, 0.0, 36.61], [4.97, 0.0, 34.72], [2.22, 0.0, 34.72], [3.6, 5.81, 34.77], [2.22, 5.81, 32.81], [4.97, 1.94, 32.81], [0.84, 0.01, 32.8], [4.98, 0.0, 30.85], [2.22, 0.0, 30.86], [3.61, 5.81, 30.86], [2.27, 5.81, 28.92], [5.05, 5.81, 28.9], [0.87, 0.01, 28.88], [4.87, 0.01, 26.92], [2.12, -0.0, 26.92], [3.61, 5.81, 27.08], [2.22, 5.81, 36.64], [4.98, 1.94, 36.64], [0.84, 3.87, 36.61], [4.97, 3.87, 34.72], [2.22, 3.87, 34.72], [3.6, 1.94, 34.77], [2.22, 1.94, 32.81], [4.97, 5.81, 32.81], [0.84, 3.88, 32.8], [4.98, 3.87, 30.85], [2.22, 3.87, 30.86], [3.61, 1.94, 30.86], [2.27, 1.94, 28.92], [5.05, 1.94, 28.9], [0.87, 3.87, 28.88], [4.87, 3.87, 26.92], [2.12, 3.88, 26.92], [3.59, 1.94, 27.07]], "largest_force_eV_per_A": 0.019}, "run_times": ["structure search with the learned potential PET-MAD and D3 (106 atoms): 197 s on 16 vCPUs (Intel Xeon).", "r²SCAN+rVV10 potentials and edges of a bulk crystal in our DFT code (20 atoms): 41 s on 16 vCPUs (Intel Xeon).", "HSE06 band edges of a bulk crystal in our DFT code (20 atoms): 23 s on 16 vCPUs (AMD EPYC).", "r²SCAN+rVV10 relaxation of a slab in our DFT code, 5 runs (36 to 106 atoms): 43 to 1,337 s each on 16 vCPUs (AMD EPYC, Intel Xeon).", "r²SCAN+rVV10 single point of a slab in our DFT code, 2 runs (106 atoms): 275 s each on 60 vCPUs (AMD EPYC).", "r²SCAN+rVV10 single point of a slab in our DFT code, 3 runs (36 to 70 atoms): 24 to 201 s each on 16 vCPUs (AMD EPYC, Intel Xeon)."]}